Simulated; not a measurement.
{"property": "structure and energy of a dislocation's core", "host": "InN", "host_structure": "wurtzite", "dislocation": "basal 90° Shockley partial", "burgers_vector": "1/3⟨1-100⟩, 2.05 Å long", "line": "⟨11-20⟩", "glide_plane": "(0001)", "form": "glide set, with the double-period reconstruction", "series": "The basal 90° Shockley partial by host and by form, and the dislocations of InN.", "cell": "A periodic cell of 288 atoms, 7.1 Å long along the line, has two straight dislocations of opposite sign, joined by a ribbon of I2 stacking fault. Each lies 17 Å from the nearest other, and the cell was strained to cancel its mean stress, except along the line. The two cores are chemically unlike, and can carry opposite charges, which shifts each one's electrostatic potential.", "method": "Plane-wave PAW DFT, at 0 K, with no vibrations or spin–orbit coupling. Every run has a cutoff of 330 eV (the middle of its fade, and below the program's default for many elements) and Gaussian smearing of 0.01 eV. r²SCAN relaxed the structures, at its own lattice. The values in HSE06 and LAK are single points on those, scaled for LAK to its own volume. Each supercell's energy follows the DFT code's search for lower electronic states, magnetic ones included. Forces are under 0.005 eV/Å on a 1×1×2 k-mesh that is shifted by a quarter step. The final energies and bands are on Γ-centred meshes, of 1×1×6 in r²SCAN and LAK, and 1×1×4 in HSE06.", "search": "Classical potentials, fitted to other crystals of this sort or to this one, relaxed 704 starts from elasticity, some after heating. DFT relaxed 3 of their low or well-known forms. The learned potential PET-MAD then relaxed 480 random leaps from the lowest, and DFT relaxed 4 of its other forms. Any that then split widely, glided or reacted with its partner is left out, though it may be lower. Only neutral, stoichiometric cells of this period were tried.", "definition": "Energies are for each Å of one dislocation, as the mean of the two. The excess is over the same atoms in the perfect crystal, and depends on this cell. The core's energy is that less the array's anisotropic elastic energy and the fault's, such that a lone dipole of width d along x has 2 E_core + 2 K ln(d/b) + γd. So it depends on the choice of b as the core's radius. The excess volume is the cell's over the crystal's for the same atoms, at the crystal's length along the line. Forms are compared by the core's energy, with r²SCAN's elastic and fault energies in every method.", "known_errors": "This kind of calculation missed its check against measurements. Only 4 of 11 HSE06 level depths were within a factor of 1.5 (median error 61%), and those of partials in CdTe, ZnSe and GaN, which charge each other in these cells, were 680–850% too deep. r²SCAN matched 9 of 11 imaged forms, no better than guessing, missing AlN's edge and GaN's mixed core. Two spacings in CdTe were 1% and 11% too wide. Energies and bond lengths are unchecked. For the lowest forms of 12 partials and Lomer dislocations, a cell with 1.8 times the atoms changed the core's energy by 0.005 eV/Å (2%) on average, and the array's HSE06 gap by 0.05 eV (5%). Split and metallic cores can change several times as much. In 19 random cases, twice as many leaps from another seed found a lower form twice, by up to 0.015 eV/Å (4%), and once missed the first search's, by 0.07 eV/Å (12%). In 58 tests of r²SCAN, PBEsol and RPBE on small cells, these settings gave forces within 0.5% of those at 600 eV with the default cores.", "doubts": ["Some of these results are doubtful; see the notes after them."], "excess_energy_eV_per_ang": {"r²SCAN": 0.888, "HSE06": 0.92, "LAK": 0.932}, "in_r²SCAN": {"core_energy_eV_per_ang": 0.483, "elastic_energy_eV_per_ang": 0.359, "prefactor_K_eV_per_ang": 0.177, "fault_energy_mJ_per_m2": 84, "excess_volume_ang3_per_ang": 0.0, "crystal": {"lattice_ang": {"a": 3.548, "c": 5.722}, "stiffness_GPa": {"C11": 223, "C12": 110, "C13": 91, "C33": 228, "C44": 51}}}, "forms": {"energy_over_r²SCAN's_lowest_form_eV_per_ang": {"In core: a bonding that the learned potential proposed; N core: a bonding that the learned potential proposed, split or spread over 6 Å": {"r²SCAN": 0.0, "HSE06": 0.0, "LAK": 0.0}, "In core: another bonding, which relaxed from the start 'glide set, unreconstructed'; N core: glide set, unreconstructed": {"r²SCAN": 0.08, "HSE06": 0.104, "LAK": 0.054}}, "caution": "Some of these results are doubtful; see the notes after them.", "starts_that_gave_no_form_of_their_own": {"glide set, with the single-period reconstruction": "It became like the form: In core: another bonding, which relaxed from the start 'glide set, unreconstructed'; N core: glide set, unreconstructed."}, "notes_on_the_results": {"caution": ["The forms' two cores ended from 12 to 18 Å apart along x. The elastic term makes up for that only roughly: one 60° core of Si differed by 0.06 eV/Å (18%) between 17 and 21 Å."]}}, "Kohn_Sham_levels": {"about": "In eV above the perfect crystal's valence edge, as the potential at the atoms farthest from the cores places it, and at the mesh's k-points. They include the shifts from the array's strain and its fault. Where has_gap is false, bands overlap or are partly filled. bands has up to four filled and four empty ones that reach into the gap (in a magnetic cell each is one spin's), each as its lowest and highest level, its filling, and at its end nearest mid-gap its shares within 2.3 bonds of the In core and the N core (where an even spread gives 0.12).", "r²SCAN": {"crystal's_gap": 0.08, "highest_filled_level": 0.89, "lowest_empty_level": 0.88, "has_gap": false, "sum_of_the_moments'_sizes_muB": 0.33}, "HSE06": {"crystal's_gap": 0.68, "highest_filled_level": 1.22, "lowest_empty_level": 1.33, "has_gap": false, "sum_of_the_moments'_sizes_muB": 0.41, "bands": [[0.35, 0.85, 1.0, 0.9, 0.0], [0.42, 1.14, 1.0, 0.9, 0.0], [0.75, 1.12, 1.0, 0.9, 0.0], [0.97, 1.4, 0.75, 0.9, 0.0], [1.16, 2.59, 0.25, 0.47, 0.1]]}, "LAK": {"crystal's_gap": 0.23, "highest_filled_level": 1.03, "lowest_empty_level": 1.03, "has_gap": false, "sum_of_the_moments'_sizes_muB": 0.48}}, "structure_in_r²SCAN": {"about": "z is along the line, and y normal to (0001). The atoms nearest to a core are given as element, x, y and z in Å from its middle, and Löwdin charge in e (less the cell's mean). Atoms count as bonded within 1.2 times the crystal's bond, and like ones that share no unlike neighbour within 1.22 times their covalent radii's sum and 1.4 bonds (1.5 if both lack a neighbour). A core is named after the element of most of its oddly bonded atoms.", "cell_ang": [[19.26, -17.24, 0.0], [17.45, 17.24, 0.03], [0.0, 0.0, 7.1]], "In core": {"period_ang": 7.1, "in_7.10_ang_of_line": {"rings_of_3_4_5_or_7_atoms": {"5": 4, "7": 8}, "atoms_without_their_four_usual_neighbours": {"In bonded to 1 In and 3 N": 4}}, "shortest_and_longest_bonds_ang": {"In–N": [2.13, 2.25], "In–In": [2.85, 2.86]}, "least_and_greatest_bond_angle_deg": [90, 144], "least_and_greatest_Voronoi_volume_percent_over_the_crystal's": [-3.1, 18.8], "electron's_potential_energy_around_it_over_the_far_atoms'_eV": -0.01, "atoms": ["N 0.20 -0.36 6.99 -0.87", "In -0.34 0.53 5.07 0.68", "In -0.95 0.53 1.49 0.65", "N -1.47 -0.32 3.45 -0.86", "In 2.11 0.50 3.59 0.60", "In 2.22 0.42 0.00 0.86", "In -0.62 -2.40 7.05 0.88", "In -0.86 -2.43 3.50 0.88", "N -0.65 2.67 1.72 -0.89", "N -0.65 2.67 5.28 -0.89", "N 3.05 -0.31 1.83 -0.87", "N 0.34 -3.08 1.79 -0.87", "N 0.35 -3.09 5.22 -0.87", "N 3.15 -0.34 5.32 -0.87", "In -3.40 0.49 0.05 0.58", "In 2.47 -2.43 1.79 0.89", "In 2.48 -2.43 5.30 0.89", "N 2.35 2.60 7.07 -0.89", "In -3.51 0.42 3.56 0.88", "N 2.39 2.67 3.53 -0.89", "In 1.38 3.33 1.75 0.88", "In 1.39 3.36 5.30 0.89", "In -1.64 3.34 3.50 0.89", "In -1.67 3.36 7.04 0.89", "N -2.79 -3.02 7.09 -0.86"]}, "N core": {"period_ang": 7.1, "in_7.10_ang_of_line": {"rings_of_3_4_5_or_7_atoms": {"5": 4, "7": 8}, "atoms_without_their_four_usual_neighbours": {"N bonded to 3 In and 1 N": 4}}, "shortest_and_longest_bonds_ang": {"In–N": [2.11, 2.43], "N–N": [1.52, 1.54]}, "least_and_greatest_bond_angle_deg": [87, 135], "least_and_greatest_Voronoi_volume_percent_over_the_crystal's": [-14.1, 7.4], "electron's_potential_energy_around_it_over_the_far_atoms'_eV": -0.11, "atoms": ["N -0.79 0.02 6.13 -0.54", "N 0.95 0.06 2.68 -0.55", "In -0.45 0.90 1.27 0.84", "In 0.66 0.93 4.82 0.86", "In 0.10 -2.02 3.30 0.89", "In -0.07 -2.06 6.84 0.88", "N -2.22 0.02 5.62 -0.57", "N 2.39 0.02 2.14 -0.58", "N -2.39 0.15 1.84 -0.88", "N 2.59 0.17 5.44 -0.89", "N 0.97 -2.76 5.12 -0.90", "N 0.94 -2.80 1.50 -0.89", "N 0.06 3.01 1.61 -0.87", "N 0.23 3.04 5.16 -0.87", "In -3.18 0.90 3.69 0.86", "N -1.91 -2.70 3.52 -0.89", "N -2.02 -2.84 7.09 -0.91", "In -2.89 -1.99 1.75 0.90", "In 3.42 0.89 0.17 0.86", "In -3.42 0.93 0.09 0.87", "In 2.95 -1.99 5.30 0.90", "In -2.90 -2.07 5.31 0.89", "In 2.93 -2.08 1.75 0.88", "In 3.65 0.89 3.68 0.88", "In -0.92 3.75 6.91 0.88", "In -0.90 3.75 3.43 0.87"]}}, "notes_on_the_results": {"doubts": ["In r²SCAN this cell has little or no gap, so its energy and structure may depend on the few k-points along the line, and a hybrid's gap or moments there can be false."]}, "run_times": ["r²SCAN relaxations of a clean dipole's atoms and cell, in the DFT code, 6 runs (288 atoms): 673 to 3,631 s each on 16 vCPUs (AMD EPYC).", "r²SCAN single point of a clean dipole, with a search for lower electronic states, in the DFT code (288 atoms): 52 s on one H200.", "HSE06 single point of a clean dipole, with a search for lower electronic states, in the DFT code (288 atoms): 64 s on one H100.", "LAK single point of a clean dipole, with a search for lower electronic states, in the DFT code (288 atoms): 56 s on one H200.", "r²SCAN relaxations of the stacking fault alone, in the DFT code (12 atoms): 65 s on 8 vCPUs (AMD EPYC).", "a search for other forms of the cores, with the learned potential PET-MAD, 3 runs (288 atoms): 316 to 592 s each on 16 vCPUs (AMD EPYC, Intel Xeon).", "r²SCAN single point of the perfect supercell, with a search for lower electronic states, in the DFT code (288 atoms): 21 s on one H200.", "HSE06 single point of the perfect supercell, with a search for lower electronic states, in the DFT code (288 atoms): 36 s on one H200.", "LAK single point of the perfect supercell, with a search for lower electronic states, in the DFT code (288 atoms): 23 s on one H200."]}